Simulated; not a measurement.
{"capacitor": "A film of monoclinic (P2₁/c) Hf₀.₅Zr₀.₅O₂ (001), 8 cation planes thick, at the polar bulk's lattice, between W(110) electrodes", "model": "It's a periodic stack at 0 K, which starts as one domain with abrupt, coherent interfaces, though the search may move their outermost anions. One slab of the electrode joins the film's top to the next image's bottom, which shorts the capacitor. The cell's area is 79.2 Å², each plane has 6 of the film's cations, and the electrodes are strained onto it. The alloy is one ordered arrangement, with the same composition in every layer, so its gap can differ from a random alloy's. Below, the bulk is a crystal that is held at the film's lattice in the plane, and relaxed across it. Unless a change is named, the film starts stoichiometric, with each face ending in half of a plane of O, one for each outermost cation. Its twofold axis lies in the plane, along the polar bulk's long axis, and is listed first. Polarisation is counted from the cubic fluorite's, with every O kept between its two planes of cations.", "method": "Plane-wave PAW DFT in VASP 6.6.1 at 520 eV, with 2 irreducible k-points, Gaussian smearing of 0.15 eV and no spin. For each face the learned potential PET-MAD proposed structures, from a basin-hopping search of the registry and the outermost atoms' places, at one orientation of the electrode. Where it found several low ones, they were ranked by three DFT steps each, in a film of 6 cation planes whose middle was held as in the bulk. The whole stack's atoms and its third cell vector were then relaxed in r²SCAN+rVV10, with PET-MAD proposing the steps. Every other method is a single point on that structure. A barrier is the distance from the Fermi level to the film's band edge, extrapolated to its outermost cations along the straight line of the electrostatic potential at its middle's atoms, whose slope is the field. In a polar (001) fluorite that line is fitted with a tail from each face, which falls to 31% a plane, so its field is the one that the middle would have without the faces' distortions. r²SCAN+rVV10's edges are those of a crystal that repeats the film's middle, on a Γ-centred mesh and without spin–orbit coupling. Each other method's edges are those, moved by its difference from r²SCAN+rVV10 in the bulk. r²SCAN+rVV10, PBEsol, LDA and RPBE, whose gaps are too small, are each self-consistent in the whole stack, as is TASK, whose gap is wider. The values with HSE06's edges keep r²SCAN+rVV10's potential and Fermi level in the stack. The polarisation is the Berry phase of the crystal that repeats the middle, and the displacement field adds the electrons' response to the film's field, by PBEsol's optical permittivity. A layer's offset is null where it lacks a fifth or more of the bulk's anions. A contact is a pair within 1.2 times the sum of its covalent radii, and isn't a bond where anions lie between two metals.", "known_errors": "These ideal interfaces miss our marks against measured ones, which are rough, oxidised and full of defects. Our 52 barriers with HSE06's edges are a mean of 0.6 eV (28%) off, counting three that we couldn't calculate as wholly wrong, and their changes between electrodes 0.47 eV (94%), with 71% of signs right. In GaN the Fermi level always came out too near the valence band, by up to 1.2 eV. In our own tests, HSE06 in the whole stack differed from its edges alone by a mean of 0.15 eV, and by up to 0.7 (25%). An electrode twice as thick moved two stacks' barriers by up to 0.07 eV (3%), and Quantum ESPRESSO matched VASP's PBEsol barriers to a mean of 0.01 eV (under 1%). These energies have no measured values to be checked against. Faces of nearly the same energy can have very different barriers, and the search can miss a lower one. Between HfO₂, Hf₀.₅Zr₀.₅O₂ and ZrO₂ on one electrode, beyond the usual shift between those films, 30% of the barriers differed by over 0.25 eV (14% of their mean), and the worst by 2.5 eV, which can reverse the change on switching. So such a difference may come from the face that was found, and not from the film or electrode.", "numerical_checks": "The relaxation took 6 DFT points, and left a largest force of 0.054 eV/Å. A single point with spin ended with no moment over 0.05 µB. A finer k-mesh moves PBEsol's barriers by up to 0.028 eV (0.7% of its gap), and the voltage across the film from 0.006 to 0.006 V.", "the_film's_bulk": {"lattice": "held at the film's in the plane", "atoms_in_its_cell": 12, "that_cell's_r²SCAN+rVV10_edges_A": [5.245, 5.035, 5.249], "angles_deg": [98.6, 90.1, 90.0], "gaps_eV": {"r²SCAN+rVV10": 4.38, "PBEsol": 3.82, "LDA": 3.76, "RPBE": 3.95, "TASK": 5.17, "HSE06": 5.48}, "the_polar_phase's_r²SCAN+rVV10_polarisation_across_the_film_uC_per_cm2": 54.7, "its_PBEsol_optical_permittivity": 5.22}, "the_electrodes": {"crystal": "bcc W", "face": "W(110)", "r²SCAN+rVV10_bulk_a_b_c_A": [3.153, 3.153, 3.153], "principal_strains_to_fit_the_film_percent": [2.1, 0.3], "atomic_planes": 5, "atoms_in_its_first_plane": {"W": 11}}, "against_the_polar_film": {"about": "Both capacitors have the same atoms and the polar bulk's lattice in the plane, and each has its own lowest interfaces.", "this_film": "It stays monoclinic.", "the_polar_film": "It stays polar, with 107% of the bulk's polarisation across its middle.", "energy_over_the_polar_capacitor_meV_per_formula_unit": {"r²SCAN+rVV10": 4.0, "PBEsol": -10.0, "LDA": 2.0, "RPBE": -54.0, "the_methods_agree_in_sign": "no", "PBEsol_on_a_finer_k-mesh": -8.0}, "the_same_for_the_bulk_crystals_in_that_plane_meV_per_formula_unit": {"r²SCAN+rVV10": -34.0, "PBEsol": -49.0, "LDA": -41.0, "RPBE": -74.0}, "what_the_two_interfaces_and_the_field_add_to_that_difference_J_per_m2": {"r²SCAN+rVV10": 0.37, "PBEsol": 0.38, "LDA": 0.42, "RPBE": 0.2}}, "the_film": {"outcome": "It stays monoclinic.", "between_the_outermost_cation_planes_A": 18.23, "barriers_at_the_bottom_and_top_eV": {"HSE06's edges on r²SCAN+rVV10's line-up": {"for_electrons": [1.47, 1.47], "for_holes": [3.97, 3.97]}, "r²SCAN+rVV10": {"for_electrons": [1.07, 1.08], "for_holes": [3.26, 3.25]}, "PBEsol": {"for_electrons": [0.82, 0.83], "for_holes": [2.95, 2.94]}, "LDA": {"for_electrons": [0.76, 0.77], "for_holes": [2.96, 2.95]}, "RPBE": {"for_electrons": [0.93, 0.93], "for_holes": [2.99, 2.98]}, "TASK": {"for_electrons": [1.44, 1.45], "for_holes": [3.68, 3.67]}, "PBEsol_on_a_finer_k-mesh": {"for_electrons": [0.85, 0.86], "for_holes": [2.92, 2.92]}}, "upward_field_in_the_film_MV_per_cm": {"r²SCAN+rVV10": 0.0, "PBEsol": 0.0, "LDA": 0.0, "RPBE": 0.0, "TASK": 0.0}, "r²SCAN+rVV10_in_the_middle": {"upward_polarisation_of_its_structure_at_no_field_uC_per_cm2": 0.0, "upward_displacement_field_uC_per_cm2": 0.0, "strain_across_the_film_percent": 0.4}, "r²SCAN+rVV10_cation_planes_from_the_bottom": {"height_A": [0.0, 2.59, 5.2, 7.82, 10.42, 13.03, 15.64, 18.23], "cations'_offset_above_their_layer's_anions_A": [null, 0.0, 0.0, 0.0, 0.0, 0.0, 0.0, null], "that_offset_in_the_bulk_A": [0.0, 0.0, 0.0, 0.0, 0.0, 0.0, 0.0, 0.0], "states_at_the_Fermi_level_per_eV_and_cation": [0.099, 0.0039, 0.00026, 1.4e-05, 1.4e-05, 0.00026, 0.0039, 0.099], "cations'_mean_Bader_charge_e": [2.41, 2.66, 2.66, 2.66, 2.66, 2.66, 2.66, 2.41]}, "r²SCAN+rVV10_interfaces": {"bottom": {"outermost_cations_to_the_electrode's_first_plane_A": 2.75, "that_plane's_buckling_A": 0.3, "outermost_non-metals'_heights_beyond_those_cations_A": {"O": [0.38, 0.57, 0.57, 1.17, 1.17, 1.23]}, "contacts_from_the_film_to_the_electrode": [{"pair": "O–W", "per_nm2": 12.6, "shortest_and_mean_A": [2.03, 2.2]}, {"pair": "Hf–W", "per_nm2": 13.9, "shortest_and_mean_A": [2.81, 3.34]}, {"pair": "Zr–W", "per_nm2": 13.9, "shortest_and_mean_A": [2.98, 3.47]}], "the_film_is_reconstructed_here": "Its atoms under the outermost cations lie up to 0.6 Å from the bulk's sites.", "Bader_charge_of_the_electrode's_nearer_half_e_per_nm2": 1.49, "outermost_non-metals'_mean_Bader_charges_e": {"O": -1.27}, "search": "PET-MAD relaxed 192 structures, and DFT tried 4. In J/m² over the chosen one they had 0.02, 0.00, 0.03, 0.08 in r²SCAN+rVV10, roughly, and -0.01, 0.00, 0.02, 0.04 on PET-MAD."}, "top": {"outermost_cations_to_the_electrode's_first_plane_A": 2.75, "that_plane's_buckling_A": 0.31, "outermost_non-metals'_heights_beyond_those_cations_A": {"O": [0.38, 0.57, 0.57, 1.17, 1.17, 1.22]}, "contacts_from_the_film_to_the_electrode": [{"pair": "O–W", "per_nm2": 12.6, "shortest_and_mean_A": [2.02, 2.2]}, {"pair": "Hf–W", "per_nm2": 13.9, "shortest_and_mean_A": [2.81, 3.34]}, {"pair": "Zr–W", "per_nm2": 13.9, "shortest_and_mean_A": [2.99, 3.48]}], "the_film_is_reconstructed_here": "Its atoms under the outermost cations lie up to 0.6 Å from the bulk's sites.", "Bader_charge_of_the_electrode's_nearer_half_e_per_nm2": 1.48, "outermost_non-metals'_mean_Bader_charges_e": {"O": -1.27}, "search": "PET-MAD relaxed 192 structures, and DFT tried 4. In J/m² over the chosen one they had 0.00, 0.02, 0.04, 0.06 in r²SCAN+rVV10, roughly, and 0.00, 0.01, 0.03, 0.05 on PET-MAD."}}, "r²SCAN+rVV10_structure": {"formula": "O96Hf24Zr24W55", "cell_A": [[5.245, 0.0, 0.0], [0.005, 15.105, 0.0], [0.752, -7.013, 32.515]], "only_these_atoms_are_printed": "those from 0.7 Å inside the outermost cations' planes to 3.7 Å outside", "atoms_x_y_z_A": "W 0.62 5.39 -2.87; W 1.93 12.44 -2.86; W 1.52 15.05 -2.84; W 3.92 1.29 -2.82; W 2.86 6.90 -2.81; W 1.11 2.73 -2.79; W 2.38 9.53 -2.74; W 4.80 10.91 -2.74; W 4.29 13.73 -2.60; W 5.18 8.28 -2.59; W 3.53 3.90 -2.57; O 1.22 11.39 -1.23; O 1.26 1.37 -1.17; O 1.72 6.15 -1.17; O 3.84 3.94 -0.57; O 4.38 13.44 -0.57; O 4.80 8.09 -0.38; Hf 0.08 0.06 -0.11; Hf 0.16 5.19 -0.11; Hf 0.16 10.00 -0.05; Zr 2.69 2.38 0.07; Zr 2.73 12.39 0.07; Zr 2.83 7.43 0.13; O 1.95 9.18 0.41; O 1.66 14.05 0.49; O 1.36 3.85 0.64; O 3.81 11.04 17.59; O 3.51 0.85 17.74; O 3.22 5.72 17.83; Zr 2.34 7.47 18.10; Zr 2.48 12.52 18.16; Zr 2.45 2.50 18.16; Hf 5.01 4.89 18.29; Hf 5.09 14.83 18.34; Hf 5.01 9.71 18.34; O 0.36 6.81 18.62; O 0.80 1.45 18.80; O 1.33 10.95 18.80; O 3.90 13.54 19.40; O 3.45 8.75 19.41; O 3.98 3.48 19.45; W 1.63 11.00 20.80; W 5.22 6.62 20.82; W 0.88 1.17 20.83; W 0.36 4.00 20.97; W 2.77 5.38 20.98; W 4.05 12.17 21.02; W 2.30 8.01 21.04; W 1.24 13.61 21.06; W 3.65 14.97 21.07; W 3.24 2.47 21.09; W 4.54 9.52 21.11"}}, "run_times": ["r²SCAN+rVV10 relaxation of the film's bulk crystal in VASP, 2 runs (12 atoms): 974 to 2,274 s each on 32 vCPUs (AMD EPYC).", "r²SCAN+rVV10, PBEsol, LDA, RPBE, TASK band edges of the film's bulk crystal in VASP, 2 runs (12 atoms): 110 to 133 s each on 32 vCPUs (AMD EPYC).", "HSE06 band edges of the film's bulk crystal in VASP, 2 runs (12 atoms): 2,856 to 3,068 s each on 32 vCPUs (AMD EPYC).", "r²SCAN+rVV10 Berry phases and PBEsol optical permittivity of the film's bulk crystal in VASP (12 atoms): 1,084 s on 32 vCPUs (AMD EPYC).", "r²SCAN+rVV10 relaxation of an electrode's bulk crystal in VASP (2 atoms): 181 s on 16 vCPUs (AMD EPYC).", "search for an interface's structure with the learned potential PET-MAD, 4 runs (127 atoms): 578 to 1,108 s each on 32 vCPUs (AMD EPYC, Intel Xeon).", "first relaxation of a capacitor with the learned potential PET-MAD, 16 runs (163 to 199 atoms): 15 to 67 s each on 8 vCPUs (AMD EPYC, Intel Xeon).", "r²SCAN+rVV10 relaxation of a capacitor in VASP, with steps from PET-MAD, 16 runs (163 to 199 atoms): 1,349 to 5,960 s each on 32 vCPUs (AMD EPYC, Intel Xeon).", "r²SCAN+rVV10 single point of a capacitor in VASP, with Bader charges by critic2, 2 runs (199 atoms): 1,823 to 2,313 s each on 32 vCPUs (AMD EPYC, Intel Xeon).", "PBEsol, LDA, RPBE single points of a capacitor in VASP, 2 runs (199 atoms): 1,130 to 1,621 s each on 32 vCPUs (AMD EPYC, Intel Xeon).", "PBEsol single point of a capacitor in VASP, 2 runs (199 atoms): 1,769 to 2,415 s each on 32 vCPUs (AMD EPYC).", "r²SCAN+rVV10 single point of a capacitor with spin in VASP, 2 runs (199 atoms): 2,469 to 3,183 s each on 32 vCPUs (AMD EPYC, Intel Xeon).", "TASK single point of a capacitor in VASP, 2 runs (199 atoms): 1,829 to 2,053 s each on 32 vCPUs (AMD EPYC).", "r²SCAN+rVV10 band edges and Berry phase of a crystal that repeats the film's middle in VASP, 2 runs (12 atoms): 81 to 210 s each on 32 vCPUs (AMD EPYC).", "tighter r²SCAN+rVV10 single point of a capacitor with spin in VASP (199 atoms): 4,264 s on 32 vCPUs (AMD EPYC)."]}